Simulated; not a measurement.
{"material": "Fddd RuGa₂(010) on P4₁2₁2 TeO₂(101)", "family": "junctions of semiconductors and insulators", "design": {"substrate": "TeO2", "film": "RuGa2", "fit": 1}, "method": "One abrupt interface between two stoichiometric slabs in vacuum, at 0 K, with the film strained to the substrate. Indices are on the axes of each space group's standard setting. Each crystal was relaxed beforehand in r²SCAN+rVV10 in VASP. The learned potential PET-MAD ranked its faces and endings, and with D3 chose the arrangement, and but for magnetic metals and some other magnets set the film's thinning and inner displacements and each slab's far face, which DFT holds as they are. r²SCAN+rVV10 in our DFT code (PAW, 480 eV, dipole correction) relaxed up to 6 Å on each side of the interface, and the same atoms of each slab alone, for up to three pairs of endings. The values are those of the pair with the highest work of separation less the cost of its two cuts, which is the potential's less what the bare slabs gain in DFT. Band edges are those of the unstrained bulk crystals in HSE06, plus any spin–orbit shift from r²SCAN in VASP, lined up by the atoms' potentials in each slab's middle, and followed to the interface along any field there.", "check_against_measurements": {"summary": "The valence offsets were compared with published measurements on 103 pairs, whatever face was measured, and the conduction offsets on 40, many of them derived from measured gaps. They were 0.91 and 0.93 eV off (root mean square). Half of the valence offsets were within 0.38 eV, but 19 missed by over 1 eV, and the worst by 3.9 eV. Sorted afterwards, those with a face that is said to be made neutral by a partly filled plane, or with a warning of a field, did no better than predicting no change, and those with a gap of over 6 eV were about 1.2 eV off. The work and the dipole are unchecked. About a fifth of the library was added after this comparison: most of its magnets, ordered alloys and semimetals, every crystal of over 24 atoms, and those with Pr, Nd or a noble gas.", "properties": {"valence offset": {"bar": "missed, with a mean error in a change of 0.92 eV, against a bar of 0.35 and 1.76 for predicting no change", "least_change_taken_as_resolved": "0.95 eV"}, "conduction offset": {"bar": "missed, with a mean error in a change of 0.70 eV, against a bar of 0.35 and 1.42 for predicting no change", "least_change_taken_as_resolved": "0.95 eV"}}}, "warnings": ["Nothing tests how far the two crystals would react in time, or whether this interface could be grown. Other faces, endings or oxygen contents can give very different values."], "caution": "Some of these results are doubtful; see the notes after them.", "substrate": {"formula": "TeO2", "space_group": "P4_12_12", "lattice_lengths_A": [4.776, 4.776, 7.6], "face": "(101)", "cells_in_the_ending": 1, "outer_planes_before_relaxing": "TeO₂, TeO at 0.9 Å, O at 1.2 Å, TeO at 1.7 Å", "on_the_relaxed_bare_face": "each element's outermost atom lies at a depth of 0.0 Å for O and 0.1 Å for Te", "hse06_gap_eV": 4.13, "r2scan_rvv10_gap_without_spin_orbit_coupling_eV": 3.46, "spin_orbit_coupling_included": true, "bare_ionisation_energy_eV": 7.07, "bare_electron_affinity_eV": 2.95}, "film": {"formula": "RuGa2", "space_group": "Fddd", "lattice_lengths_A": [4.714, 8.158, 8.668], "face": "(010)", "cells_in_the_ending": 1, "outer_planes_before_relaxing": "Ga, Ru at 0.7 Å, Ga at 1.3 Å, Ga at 2.0 Å", "on_the_relaxed_bare_face": "each element's outermost atom lies at a depth of 0.0 Å for Ga and 0.7 Å for Ru", "note": "The lattice lengths are the unstrained crystal's, and the bare levels the strained film's.", "hse06_gap_eV": 0.59, "r2scan_rvv10_gap_without_spin_orbit_coupling_eV": 0.28, "spin_orbit_coupling_included": true, "bare_ionisation_energy_eV": 4.73, "bare_electron_affinity_eV": 4.14}, "fit": "2 cells of RuGa₂(010) on 1 of TeO₂(101), with [100] along [010], in 42.9 Å² and 126 atoms; the film is strained by +3.5% and +1.3% in the plane and −1.5% along its normal", "values": {"valence_offset_eV": 2.6, "conduction_offset_eV": -0.94, "work_of_separation_J_per_m2": 1.38, "shortest_distance_across_A": 1.9, "interface_dipole_eV": 0.25, "alignment": "straddling (type I), with the lower conduction edge in RuGa₂ and the higher valence edge in RuGa₂"}, "standard_errors": {}, "definitions": {"valence_offset_eV": "The film's valence edge less the substrate's.", "conduction_offset_eV": "The film's conduction edge less the substrate's.", "work_of_separation_J_per_m2": "The energy to part the interface into two relaxed slabs, with the film still strained.", "shortest_distance_across_A": "The shortest distance between an atom of the substrate and one of the film.", "interface_dipole_eV": "How far joining raises the film's levels against the substrate's, from where a common vacuum level puts them."}, "search": ["the learned potential PET-MAD, with D3's dispersion, relaxed 32 placings, and has a work of separation of 1.53 J/m² for this one", "TeO₂ ends, before relaxing and in one cell of its face, in TeO₂, TeO at 0.9 Å, O at 1.2 Å, TeO at 1.7 Å", "RuGa₂ ends, before relaxing and in one cell of its face, in Ga, Ru at 0.7 Å, Ga at 1.3 Å, Ga at 2.0 Å"], "other_endings": [], "bonding": "shortest distance across 1.90 Å (Ga–O, the film's atom first); contacts within 1.17 times their covalent radii and 0.7 Å of both atoms' shortest: Ga–O 7.0 per nm² at 1.90–1.92 Å, Ru–Te 2.3 per nm² at 2.50 Å", "structure": {"cell_A": [[4.776, 0.0, 0.0], [0.0, 8.976, 0.0], [0.0, 0.0, 56.0]], "symbols": "Te O O O Te O O Te O O O Te Te O O O Te O O Te O O O Te Te O O O Te O O Te O O O Te Te O O O Te O O Te O O O Te Te O O O Te O O Te O O O Te Ga Ru Ga Ga Ru Ga Ga Ru Ga Ga Ru Ga Ga Ru Ga Ga Ru Ga Ga Ru Ga Ga Ru Ga Ga Ru Ga Ga Ru Ga Ga Ru Ga Ga Ru Ga Ga Ru Ga Ga Ru Ga Ga Ru Ga Ga Ru Ga Ga Ru Ga Ga Ru Ga Ga Ru Ga Ga Ru Ga Ga Ru Ga Ga Ru Ga", "substrate_atoms": 60, "positions_from_the_learned_potential_A": [[4.73, 7.47, 7.12], [0.72, 5.41, 7.26], [3.87, 0.23, 7.01], [4.03, 2.97, 7.52], [2.68, 1.7, 7.85], [3.37, 6.71, 8.19], [1.03, 8.15, 8.6], [0.17, 4.39, 8.74], [1.56, 3.12, 9.0], [1.62, 5.57, 9.89], [3.11, 1.05, 9.58], [2.27, 7.32, 9.88], [4.69, 1.4, 11.03], [0.66, 7.74, 11.19], [4.13, 3.18, 11.24], [3.63, 5.8, 11.75], [2.5, 4.29, 12.05], [3.54, 0.51, 12.25], [1.16, 1.86, 12.67], [0.11, 7.05, 12.87], [1.23, 5.57, 13.16], [1.73, 8.14, 13.68], [3.04, 3.69, 13.75], [2.28, 0.96, 13.88], [4.67, 3.95, 15.08], [0.66, 1.22, 15.22], [4.12, 5.74, 15.28], [3.62, 8.32, 15.8], [2.5, 6.83, 16.09], [3.54, 3.05, 16.29], [1.16, 4.4, 16.71], [0.11, 0.62, 16.92], [1.23, 8.11, 17.2], [1.73, 1.71, 17.73], [3.04, 6.23, 17.79], [2.28, 3.5, 17.93], [4.67, 6.49, 19.12], [0.66, 3.76, 19.26], [4.12, 8.29, 19.32], [3.62, 1.88, 19.85], [2.5, 0.4, 20.14], [3.54, 5.59, 20.34], [1.16, 6.94, 20.76], [0.11, 3.16, 20.97], [1.25, 1.69, 21.3], [1.71, 4.27, 21.81], [3.07, 8.71, 21.82], [2.3, 6.06, 21.97], [4.68, 0.06, 23.26], [0.7, 6.44, 23.36], [3.88, 1.83, 23.34], [3.7, 4.42, 23.86], [2.55, 2.93, 24.29], [3.63, 8.05, 24.44], [1.11, 0.79, 24.83], [4.56, 5.97, 24.95], [1.16, 4.67, 25.54], [1.16, 7.14, 26.14], [3.23, 2.5, 25.99], [1.82, 0.1, 26.55], [2.03, 7.54, 48.99], [3.22, 0.81, 48.27], [4.42, 7.54, 47.85], [0.83, 0.8, 47.22], [2.02, 7.54, 46.35], [3.21, 0.8, 45.79], [4.41, 7.54, 45.09], [0.83, 0.8, 44.41], [2.02, 7.53, 43.8], [3.22, 0.8, 43.09], [4.41, 7.53, 42.44], [0.82, 0.8, 41.79], [2.02, 7.53, 41.08], [3.21, 0.8, 40.43], [4.41, 7.53, 39.78], [0.83, 0.8, 39.07], [2.02, 7.53, 38.42], [3.21, 0.8, 37.77], [4.41, 7.53, 37.07], [0.83, 0.8, 36.42], [2.02, 7.53, 35.76], [3.22, 0.8, 35.06], [4.41, 7.53, 34.41], [0.82, 0.8, 33.76], [2.02, 7.53, 33.05], [3.22, 0.79, 32.45], [4.4, 7.52, 31.7], [0.79, 0.77, 31.08], [2.03, 7.54, 30.48], [3.1, 0.75, 29.6], [4.33, 7.51, 28.84], [0.64, 0.93, 28.54], [2.05, 5.65, 26.88], [4.42, 3.05, 48.99], [0.84, 5.29, 48.27], [2.03, 3.05, 47.85], [3.22, 5.29, 47.22], [4.41, 3.05, 46.35], [0.83, 5.29, 45.79], [2.02, 3.05, 45.09], [3.22, 5.29, 44.41], [4.41, 3.04, 43.8], [0.83, 5.29, 43.09], [2.02, 3.04, 42.44], [3.21, 5.29, 41.79], [4.41, 3.04, 41.08], [0.83, 5.29, 40.43], [2.02, 3.04, 39.78], [3.22, 5.29, 39.07], [4.41, 3.04, 38.42], [0.82, 5.29, 37.77], [2.02, 3.04, 37.07], [3.21, 5.29, 36.42], [4.41, 3.04, 35.76], [0.83, 5.29, 35.06], [2.02, 3.04, 34.41], [3.21, 5.29, 33.76], [4.41, 3.04, 33.05], [0.83, 5.29, 32.45], [2.0, 3.01, 31.76], [3.22, 5.27, 31.14], [4.41, 3.02, 30.53], [0.93, 5.39, 29.61], [1.89, 3.06, 29.02], [3.38, 5.1, 28.68], [4.21, 2.96, 27.61]], "relaxed_positions_A": [[4.73, 7.47, 7.12], [0.72, 5.41, 7.26], [3.87, 0.23, 7.01], [4.03, 2.97, 7.52], [2.68, 1.7, 7.85], [3.37, 6.71, 8.19], [1.03, 8.15, 8.6], [0.17, 4.39, 8.74], [1.56, 3.12, 9.0], [1.62, 5.57, 9.89], [3.11, 1.05, 9.58], [2.27, 7.32, 9.88], [4.69, 1.4, 11.03], [0.66, 7.74, 11.19], [4.13, 3.18, 11.24], [3.63, 5.8, 11.75], [2.5, 4.29, 12.05], [3.54, 0.51, 12.25], [1.16, 1.86, 12.67], [0.11, 7.05, 12.87], [1.23, 5.57, 13.16], [1.73, 8.14, 13.68], [3.04, 3.69, 13.75], [2.28, 0.96, 13.88], [4.67, 3.95, 15.08], [0.66, 1.22, 15.22], [4.12, 5.74, 15.28], [3.62, 8.32, 15.8], [2.5, 6.83, 16.09], [3.54, 3.05, 16.29], [1.16, 4.4, 16.71], [0.11, 0.62, 16.92], [1.23, 8.11, 17.2], [1.73, 1.71, 17.73], [3.04, 6.23, 17.79], [2.28, 3.5, 17.93], [4.67, 6.49, 19.12], [0.66, 3.76, 19.26], [4.12, 8.29, 19.32], [3.62, 1.88, 19.85], [2.5, 0.4, 20.14], [3.54, 5.59, 20.34], [1.16, 6.94, 20.76], [0.11, 3.16, 20.97], [1.25, 1.69, 21.28], [1.72, 4.26, 21.79], [3.07, 8.73, 21.82], [2.3, 6.05, 21.96], [4.69, 0.05, 23.25], [0.7, 6.4, 23.35], [3.92, 1.84, 23.35], [3.67, 4.42, 23.88], [2.55, 2.9, 24.25], [3.64, 8.05, 24.42], [1.15, 0.75, 24.81], [4.58, 5.96, 24.94], [1.14, 4.64, 25.56], [1.21, 7.12, 26.11], [3.19, 2.48, 25.96], [1.8, 0.07, 26.54], [1.89, 7.5, 48.95], [3.09, 0.77, 48.23], [4.28, 7.5, 47.81], [0.7, 0.77, 47.19], [1.89, 7.5, 46.32], [3.08, 0.76, 45.75], [4.27, 7.5, 45.05], [0.69, 0.76, 44.38], [1.89, 7.49, 43.76], [3.08, 0.76, 43.05], [4.27, 7.49, 42.4], [0.69, 0.76, 41.75], [1.88, 7.49, 41.05], [3.08, 0.76, 40.4], [4.28, 7.49, 39.74], [0.69, 0.76, 39.04], [1.89, 7.49, 38.39], [3.08, 0.76, 37.74], [4.27, 7.49, 37.03], [0.69, 0.76, 36.38], [1.89, 7.49, 35.73], [3.08, 0.76, 35.02], [4.27, 7.49, 34.37], [0.69, 0.76, 33.72], [1.88, 7.49, 33.02], [3.08, 0.76, 32.37], [4.28, 7.51, 31.69], [0.69, 0.74, 31.06], [1.91, 7.5, 30.4], [2.99, 0.72, 29.63], [4.25, 7.46, 28.9], [0.52, 0.89, 28.53], [2.13, 5.62, 26.85], [4.28, 3.01, 48.95], [0.7, 5.26, 48.23], [1.9, 3.01, 47.81], [3.08, 5.25, 47.19], [4.27, 3.01, 46.32], [0.69, 5.25, 45.75], [1.88, 3.01, 45.05], [3.08, 5.25, 44.38], [4.28, 3.01, 43.76], [0.69, 5.25, 43.05], [1.89, 3.0, 42.4], [3.08, 5.25, 41.75], [4.27, 3.01, 41.05], [0.69, 5.25, 40.4], [1.89, 3.01, 39.74], [3.08, 5.25, 39.04], [4.27, 3.0, 38.39], [0.69, 5.25, 37.74], [1.88, 3.01, 37.03], [3.08, 5.25, 36.38], [4.28, 3.01, 35.73], [0.69, 5.25, 35.02], [1.89, 3.0, 34.37], [3.08, 5.25, 33.72], [4.27, 3.01, 33.02], [0.68, 5.26, 32.37], [1.85, 2.99, 31.7], [3.08, 5.28, 31.19], [4.26, 2.99, 30.39], [0.9, 5.33, 29.6], [1.8, 2.98, 28.95], [3.32, 5.02, 28.75], [4.17, 2.95, 27.53]], "largest_force_eV_per_A": 0.067}, "notes_on_the_results": {"warnings": ["The slab of RuGa₂ carries a field, by which its levels are put 0.13 eV lower at the interface than in its middle. The values are less sure for that.", "Alone, the slab of RuGa₂ has states deep in its gap, as a face that isn't fully reconstructed does. Its bare levels, the dipole and the work may therefore be far from a real surface's, and so may the line-up where the crystals hardly bond.", "The joined cell has next to no gap in r²SCAN, so the offsets depend on how the states there are filled.", "The joined cell has rearranged, moving an atom of Ga in RuGa₂ by 2.1 Å, and another search could end elsewhere.", "The crystals have begun to react or mix, and the values include that. These atoms have lost at least half of their shortest bonds to their own crystal, and are bonded to the other: 1 O of TeO₂ (from Te to Ga)."]}, "run_times": ["structure search with the learned potential PET-MAD and D3 (126 atoms): 495 s on 16 vCPUs (AMD EPYC).", "r²SCAN+rVV10 potentials and edges of a bulk crystal in our DFT code, 2 runs (6 to 12 atoms): 5 s each on 16 vCPUs (AMD EPYC).", "HSE06 band edges of a bulk crystal in our DFT code, 2 runs (6 to 12 atoms): 10 to 21 s each on 16 vCPUs (AMD EPYC).", "r²SCAN+rVV10 relaxation of a slab in our DFT code, 3 runs (60 to 126 atoms): 59 to 697 s each on 16 vCPUs (AMD EPYC, Intel Xeon).", "r²SCAN+rVV10 single point of a slab in our DFT code, 3 runs (60 to 126 atoms): 37 to 352 s each on 16 vCPUs (AMD EPYC)."]}